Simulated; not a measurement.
{"formula": "KMoSbO6", "space_group": "Ima2", "property": "effective masses", "method": {"name": "r²SCAN without spin–orbit coupling or phonons, as the bare bands' conductivity masses, averaged over each edge's carriers at 300 K", "program": "The DFT code and BoltzTraP2 26.3.1"}, "notes": ["A carrier's mass is the harmonic mean over directions.", "The distance to the next band is the least at one k-point, among the states within 0.1 eV of the edge.", "Spin–orbit coupling on its heavy atoms can change the masses markedly.", "Coordinates of k are in the reciprocal axes of the conventional cell.", "The remaining notes are on the crystal's structure and ground state.", "The gap in r²SCAN is typically 20 to 30% too narrow, by our tests."], "caution": "Some of these results are doubtful; see the notes after them.", "values": {"electron_mass_mₑ": 6.7, "electron_masses_by_direction_mₑ": {"along c": 3.0, "along a": 14, "along b": 21}, "electron_density_of_states_mass_mₑ": 9.7, "effective_density_of_conduction_states_at_300_K_per_cm3": 7.6e+20, "conduction_bottom_at": "zone-boundary point k = (0.5, 0.5, 0)", "distance_to_the_next_conduction_band_eV": 0.18, "hole_mass_mₑ": 2.6, "hole_masses_by_direction_mₑ": {"along a": 2.1, "along b": 2.4, "along c": 3.8}, "hole_density_of_states_mass_mₑ": 3.7, "effective_density_of_valence_states_at_300_K_per_cm3": 1.8e+20, "valence_top_at": "near k = (0.54, 0, 0)", "distance_to_the_next_valence_band_eV": 0.08}, "structure": {"cell": {"a": 7.157, "b": 9.716, "c": 8.035}, "sites": [["K", "4b", 0.25, 0.1535, 0], ["Mo", "4b", 0.25, 0.7274, 0.1633], ["Sb", "4a", 0, 0, 0.3683], ["O", "4b", 0.25, 0.0826, 0.3622], ["O", "4b", 0.25, 0.6482, 0.3538], ["O", "8c", 0.065, 0.633, 0.0437], ["O", "8c", 0.0669, 0.6333, 0.6923]], "relaxed_in": "r²SCAN", "starting_structure": "a guess, made by putting other elements into another crystal's structure, and relaxing or resizing it with learned potentials"}, "ground_state": {"method": "r²SCAN", "program": "dft", "energy_above_hull_meV_per_atom": 0, "magnetic_order": "none"}, "notes_on_the_results": {"on_the_method": {"known_error": "We have no test on bands as narrow as its electrons', whose masses depend strongly on the functional, and whose real carriers often hop as small polarons, while in our tests the holes' masses of nine semiconductors were 13% off HSE06's."}}, "run_times": {"this_property": ["r²SCAN single point with band energies, 5 runs (18 atoms, 45 k-points): from 12 s (bands at 38 k-points) to 1.9 min (bands at 320 k-points) on 16 vCPUs (Intel Xeon), summing to 5.8 min.", "r²SCAN single point with band energies (18 atoms, 45 k-points, bands at 2 k-points): 21 s on 4 vCPUs (Intel Xeon).", "BoltzTraP2, band interpolation and Boltzmann transport (18 atoms, 7 bands, 504 irreducible k-points): 7 s on 4 vCPUs (AMD EPYC).", "Together these used 95 vCPU-minutes."]}}